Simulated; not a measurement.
{"reaction": "Hf(OH)3Cl + H2O → Hf(OH)4 + HCl", "what": "Protolysis in the gas: the OH of H2O takes the place of Cl on Hf, and that leaves with its H.", "about": "One reaction of two uncharged molecules in the gas. The first is a precursor for atomic layer or chemical vapour deposition, a fragment of one or the product of its earlier exchanges, and the other a co-reactant, etchant, by-product or radical that it may meet. Such reactions run where doses overlap, and are only analogues of those on a surface. The reaction was listed by rule, so the same pair may react faster in another way, and its molecules may never have been made. Each is taken as a monomer, though some, such as BH3 and many of Al's, dimerise. Formulas show which atoms are joined, and no multiple bonds.", "method": {"program": "PySCF 2.15.1, in Gaussian basis sets with density fitting. Elements beyond Kr have scalar-relativistic core potentials, and lighter ones no relativity.", "search": "The learned potential OrbMol-v2 searched each molecule's shapes, conformers and spins. It sought the path from random guesses with the bonds half made, and by drawing the free molecules together, and followed each saddle down on both sides. Isomers of one complex are taken to interconvert freely.", "structures": "The lowest few forms of each molecule and the lowest path's saddles were relaxed in ωB97X-D3(BJ), in def2-TZVP with def2-SVP on C and H. So were that path's intermediates, and the reactants' complex and the deepest one where the potential binds them by over 34 kJ/mol, in one whole spin. That functional also gave the harmonic vibrations (by finite differences), the dipoles, the Mayer bond orders and the Hirshfeld charges, whose free atoms are spherical, spin-restricted Hartree–Fock ones.", "energies": "Single points on those structures in def2-TZVPD, with no counterpoise correction. ωB97M-V is the main method, and each molecule has the spin that is lowest in it. Open shells are unrestricted, and so is a singlet saddle, pair's complex or molecule with a partly filled d shell, where ωB97X-D3(BJ) finds that lower. Those states were tested for stability only in that functional, from which the others start. The d⁰ molecules of Cr, Ru and Os were tested too, unless a doubt says otherwise, but are taken as open shells only where all four functionals prefer that by 8 kJ/mol or more, since exact exchange favours it. Other singlet molecules are restricted and untested. r²SCAN has no exact exchange, and usually puts barriers too low. Spin–orbit coupling is left out, but for the levels of free O, OH and halogen atoms, which are from separate first-order PBE0 runs in our DFT code.", "CCSD(T)": "On restricted Hartree–Fock orbitals with a frozen core, in def2-TZVPP, plus MP2's change on going to def2-QZVPP. It isn't extrapolated to a complete basis. Transition metals' outer s and p shells, and the d shells of Ga to Br and In to I, are correlated in these valence bases with no counterpoise correction, which overbinds their saddles and complexes (by up to 26 kJ/mol, or 39%, in a few tests in MP2).", "thermal_terms": "Ideal gases at 1 bar, of rigid rotors with unscaled harmonic vibrations, each in one conformer. The entropy of modes under about 100 cm⁻¹ is damped by Grimme's formula. All the methods share these terms.", "rates": "Transition-state theory from the free reactants over each saddle, with Eckart's tunnelling. That is in series with their meeting, as hard spheres 5 Å across, and with the products' parting, by detailed balance with such a meeting (or for a single product, with its falling apart at kT/h). They're forward rates, in the limit of high pressure, with any complex in a steady state. An error of 10 kJ/mol changes one eightfold at 300 °C. The shared entropies' error can be tenfold too, and isn't in the spread."}, "known_errors": ["Against measurements on small molecules, ωB97M-V missed three of our five marks. Its reaction enthalpies are off by 7 kJ/mol on average (8%) in 27 cases with no transition metal, which passed, and by 20 (24%) in 14 with one, which missed. Its 16 rates of abstraction are off threefold on average, which passed. Its 12 other rates are off twentyfold, and their changes between like cases by 106%, which missed. The worst are its only two of transition metals: Ti(NMe2)4 with NH3 is ten million times too slow, for no known reason, and Fe(CO)4 with H2, which changes spin, 20,000 times too fast. Its 20 activation energies are off by 7 kJ/mol (42%), which missed. In that order CCSD(T), which lacks that Ti case, is off by 6%, 16%, elevenfold, eightfold and 21%. Four more cases have no calculated rate. Nearly all the rates are of silanes and germanes, and none is of Mo, W, Ru, Rh or Ir, nor of an exchange between centres, a silylation, an addition to an oxo or a transfer of O.", "In 47 random cases with a rate, most of them small, a separate search from other random starts gave one over ten times higher in 1 (2%), by 300,000 times, and over ten times lower in 2.", "DFT refines only the potential's lowest saddle for a stage, unless that fails. "], "molecules": {"Hf(OH)3Cl": {"spin": "singlet", "reacting_bonds": ["Hf–Cl 2.37 Å, order 0.99"], "charges_e": ["Hf +0.83"], "dipole_D": 3.66, "symmetry_number": 3}, "H2O": {"spin": "singlet", "reacting_bonds": ["H–O 0.96 Å, order 1.00"], "dipole_D": 2.05, "symmetry_number": 2}, "Hf(OH)4": {"spin": "singlet", "reacting_bonds": ["Hf–O 1.93 Å, order 0.99"], "charges_e": ["Hf +0.88"], "dipole_D": 0.11, "symmetry_number": 12}, "HCl": {"spin": "singlet", "reacting_bonds": ["H–Cl 1.28 Å, order 0.99"], "dipole_D": 1.26, "symmetry_number": 1}}, "reaction_enthalpy_at_298_K_kJ_mol": {"ωB97M-V": 37.9, "PW6B95-D3(BJ)": 40.8, "PBE0-D3(BJ)": 44.3, "r²SCAN-D4": 41.7, "CCSD(T)": 37.8, "range": "6.5 kJ/mol, 16% of their mean size", "signs": "agree"}, "of_which_zero_point_kJ_mol": -12.2, "reaction_entropy_at_298_K_J_mol_K": 9.4, "ωB97M-V_reaction_free_energy_at_1_bar_kJ_mol": {"100 °C": 34.7, "200 °C": 34.0, "300 °C": 33.3, "400 °C": 32.4}, "paths": [{"whole_spin": "singlet", "tries": 300, "path": "The lowest found. A lower one may exist.", "stages": [{"saddle_between": "the reactants' complex and the products' complex, by descents in DFT", "imaginary_mode_cm-1": "192i", "enthalpy_over_the_free_reactants_at_298_K_kJ_mol": {"ωB97M-V": 19.5, "PW6B95-D3(BJ)": 23.1, "PBE0-D3(BJ)": 17.2, "r²SCAN-D4": 8.4, "CCSD(T)": 21.1, "range": "14.7 kJ/mol, 82% of their mean size", "signs": "agree"}, "of_which_zero_point_kJ_mol": -5.4, "entropy_at_298_K_J_mol_K": -141.0, "parting": ["Hf–Cl 2.99 Å, order 0.27", "H–O 1.44 Å, order 0.20"], "forming": ["Hf–O 2.05 Å, order 0.75", "H–Cl 1.39 Å, order 0.73"], "charge_on_the_first_reactants_atoms_e": 0.03, "structure_Å": "Hf 0.00 0.00 0.00; Cl 0.26 -1.73 -2.42; O -0.43 1.37 -1.31; H -0.68 1.48 -2.23; O -1.46 -1.21 0.41; H -2.04 -1.87 0.03; O 0.34 0.95 1.63; H 0.18 1.50 2.40; O 1.79 -0.93 -0.32; H 2.64 -0.98 0.13; H 1.32 -1.55 -1.54"}], "lowest_complexes_found": [{"what": "the reactants' complex", "enthalpy_over_the_free_reactants_at_298_K_kJ_mol": {"ωB97M-V": -56.7, "PW6B95-D3(BJ)": -52.2, "PBE0-D3(BJ)": -53.7, "r²SCAN-D4": -59.6, "range": "7.4 kJ/mol, 13% of their mean size", "signs": "agree"}, "entropy_at_298_K_J_mol_K": -143.0, "parting": ["Hf–Cl 2.42 Å, order 0.91", "H–O 0.97 Å, order 0.95"], "forming": ["Hf–O 2.40 Å, order 0.31", "H–Cl 2.66 Å, order 0.03"], "charge_on_the_first_reactants_atoms_e": -0.17}]}], "rates": {"°C": [100, 200, 300, 400], "log10_rate_constant_cm3_per_molecule_and_s": {"ωB97M-V": [-16.6, -15.9, -15.4, -15.0], "PW6B95-D3(BJ)": [-17.1, -16.3, -15.7, -15.3], "PBE0-D3(BJ)": [-16.3, -15.6, -15.2, -14.8], "r²SCAN-D4": [-15.2, -14.7, -14.4, -14.1], "CCSD(T)": [-16.8, -16.0, -15.5, -15.1], "range": [1.9, 1.6, 1.3, 1.2]}, "ωB97M-V_log10_chance_per_collision": [-7.3, -6.6, -6.2, -5.8], "ωB97M-V_limited_at_300_°C_by": "a saddle", "ωB97M-V_tunnelling_factor_at_the_highest_saddle": [1.0, 1.0, 1.0, 1.0]}, "run_times": ["search over shapes, conformers and spins, with the learned potential OrbMol-v2, 4 runs (2 to 9 atoms): 10 to 37 s each on 4 vCPUs (AMD EPYC, Intel Xeon).", "ωB97X-D3(BJ) relaxations and vibrations, and single points in four functionals, in PySCF, 2 runs (8 to 9 atoms): 186 to 300 s each on 8 vCPUs (AMD EPYC).", "ωB97X-D3(BJ) relaxations and vibrations, and single points in four functionals, in PySCF, 2 runs (2 to 3 atoms): 8 to 18 s each on 4 vCPUs (AMD EPYC).", "search for a reaction's path, with the learned potential OrbMol-v2, 2 runs (11 atoms): 247 to 497 s each on 16 vCPUs (AMD EPYC).", "ωB97X-D3(BJ) saddle search and vibrations, and single points in four functionals, in PySCF (11 atoms): 3,341 s on 8 vCPUs (AMD EPYC).", "ωB97X-D3(BJ) relaxation of a complex, its vibrations, and single points in four functionals, in PySCF (11 atoms): 488 s on 8 vCPUs (AMD EPYC).", "CCSD(T) in a triple-zeta basis, and MP2 in that and a quadruple-zeta one, in PySCF (11 atoms): 946 s on 16 vCPUs (AMD EPYC).", "CCSD(T) in a triple-zeta basis, and MP2 in that and a quadruple-zeta one, in PySCF, 2 runs (8 to 9 atoms): 492 to 768 s each on 8 vCPUs (AMD EPYC).", "CCSD(T) in a triple-zeta basis, and MP2 in that and a quadruple-zeta one, in PySCF, 2 runs (2 to 3 atoms): 4 to 5 s each on 4 vCPUs (AMD EPYC)."]}